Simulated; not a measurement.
{"material": "R-3m MgAl₂Se₄(0001) on Pnma Ca₃AsN(110)", "family": "junctions of semiconductors and insulators", "design": {"substrate": "Ca3AsN", "film": "MgAl2Se4", "fit": 1}, "method": "One abrupt interface between two stoichiometric slabs in vacuum, at 0 K, with the film strained to the substrate. Indices are on the axes of each space group's standard setting. Each crystal was relaxed beforehand in r²SCAN+rVV10 in VASP. The learned potential PET-MAD ranked its faces and endings, and with D3 chose the arrangement, and but for magnetic metals and some other magnets set the film's thinning and inner displacements and each slab's far face, which DFT holds as they are. r²SCAN+rVV10 in our DFT code (PAW, 480 eV, dipole correction) relaxed up to 6 Å on each side of the interface, and the same atoms of each slab alone, for up to three pairs of endings. The values are those of the pair with the highest work of separation less the cost of its two cuts, which is the potential's less what the bare slabs gain in DFT. Band edges are those of the unstrained bulk crystals in HSE06, plus any spin–orbit shift from r²SCAN in VASP, lined up by the atoms' potentials in each slab's middle, and followed to the interface along any field there.", "check_against_measurements": {"summary": "The valence offsets were compared with published measurements on 103 pairs, whatever face was measured, and the conduction offsets on 40, many of them derived from measured gaps. They were 0.91 and 0.93 eV off (root mean square). Half of the valence offsets were within 0.38 eV, but 19 missed by over 1 eV, and the worst by 3.9 eV. Sorted afterwards, those with a face that is said to be made neutral by a partly filled plane, or with a warning of a field, did no better than predicting no change, and those with a gap of over 6 eV were about 1.2 eV off. The work and the dipole are unchecked. About a fifth of the library was added after this comparison: most of its magnets, ordered alloys and semimetals, every crystal of over 24 atoms, and those with Pr, Nd or a noble gas.", "properties": {"valence offset": {"bar": "missed, with a mean error in a change of 0.92 eV, against a bar of 0.35 and 1.76 for predicting no change", "least_change_taken_as_resolved": "0.95 eV"}, "conduction offset": {"bar": "missed, with a mean error in a change of 0.70 eV, against a bar of 0.35 and 1.42 for predicting no change", "least_change_taken_as_resolved": "0.95 eV"}}}, "known_limit": "Our DFT code often warns that a k-mesh, which is shifted off Γ, lacks the crystal's symmetry. For 107 bulk crystals with that warning, the HSE06 gaps were within 0.1 eV of VASP's. Its effect on the slabs is untested.", "warnings": ["Nothing tests how far the two crystals would react in time, or whether this interface could be grown. Other faces, endings or oxygen contents can give very different values."], "caution": "Some of these results are doubtful; see the notes after them.", "substrate": {"formula": "Ca3AsN", "space_group": "Pnma", "lattice_lengths_A": [6.69, 9.496, 6.699], "face": "(110)", "cells_in_the_ending": 1, "outer_planes_before_relaxing": "Ca₃As, N₂ at 1.4 Å, Ca₄As at 2.7 Å, Ca₂As at 2.9 Å (the cut goes through a plane of Ca₆As₂, and leaves it partly filled, with Ca₃As)", "on_the_relaxed_bare_face": "each element's outermost atom lies at a depth of 0.0 Å for Ca, 0.0 Å for As and 1.2 Å for N", "hse06_gap_eV": 1.63, "r2scan_rvv10_gap_without_spin_orbit_coupling_eV": 1.2, "spin_orbit_coupling_included": true, "bare_ionisation_energy_eV": 2.6, "bare_electron_affinity_eV": 0.97}, "film": {"formula": "MgAl2Se4", "space_group": "R-3m", "lattice_lengths_A": [3.874, 3.874, 38.571], "face": "(0001)", "cells_in_the_ending": 1, "outer_planes_before_relaxing": "Se, Al at 1.1 Å", "on_the_relaxed_bare_face": "each element's outermost atom lies at a depth of 0.0 Å for Se, 1.1 Å for Al and 4.8 Å for Mg", "note": "The lattice lengths are the unstrained crystal's, and the bare levels the strained film's.", "hse06_gap_eV": 1.96, "r2scan_rvv10_gap_without_spin_orbit_coupling_eV": 1.75, "spin_orbit_coupling_included": true, "bare_ionisation_energy_eV": 5.36, "bare_electron_affinity_eV": 3.4}, "fit": "6 cells of MgAl₂Se₄(0001) on 1 of Ca₃AsN(110), with [10-10] along [001], in 77.8 Å² and 174 atoms; the film is strained by −0.1% and −0.2% in the plane and +0.4% along its normal", "values": {"valence_offset_eV": -2.06, "conduction_offset_eV": -1.73, "work_of_separation_J_per_m2": 0.29, "shortest_distance_across_A": 3.16, "interface_dipole_eV": 0.7, "alignment": "a broken gap (type III), with the lower conduction edge in MgAl₂Se₄ and the higher valence edge in Ca₃AsN"}, "standard_errors": {"valence_offset_eV": 0.2, "conduction_offset_eV": 0.2, "interface_dipole_eV": 0.2}, "definitions": {"valence_offset_eV": "The film's valence edge less the substrate's.", "conduction_offset_eV": "The film's conduction edge less the substrate's.", "work_of_separation_J_per_m2": "The energy to part the interface into two relaxed slabs, with the film still strained.", "shortest_distance_across_A": "The shortest distance between an atom of the substrate and one of the film.", "interface_dipole_eV": "How far joining raises the film's levels against the substrate's, from where a common vacuum level puts them.", "standard_errors": "Rough allowances for tied endings, a field in a slab, charge in r²SCAN's bands or a semimetal's gap on the k-mesh. They aren't statistical, and leave out the method's own error."}, "search": ["the learned potential PET-MAD, with D3's dispersion, relaxed 32 placings of 2 pairs of endings, and has a work of separation of 0.45 J/m² for this one", "Ca₃AsN ends, before relaxing and in one cell of its face, in Ca₃As, N₂ at 1.4 Å, Ca₄As at 2.7 Å, Ca₂As at 2.9 Å (the cut goes through a plane of Ca₆As₂, and leaves it partly filled, with Ca₃As)", "MgAl₂Se₄ ends, before relaxing and in one cell of its face, in Se, Al at 1.1 Å"], "other_endings": ["in the same DFT with Ca₃AsN ending in Ca₂As, Ca at 0.3 Å, N₂ at 1.4 Å, Ca₄As at 2.7 Å (the cut goes through a plane of Ca₅As₂, and leaves it partly filled, with Ca₂As), which ranks 0.07 J/m² behind: valence offset −2.00 eV, conduction offset −1.67 eV, dipole +0.86 eV and work of separation 0.29 J/m², with a bare ionisation energy of 2.51 eV for Ca₃AsN and Se–Ca nearest across (its joined cell's furthest atom, of Ca, moved 1.43 Å; less sure, for charge in r²SCAN's own bands, states deep in a bare slab's gap, a rearranged joined cell and a rearranged bare slab)"], "bonding": "shortest distance across 3.16 Å (Se–Ca, the film's atom first); contacts within 1.17 times their covalent radii and 0.7 Å of both atoms' shortest: Se–Ca 3.9 per nm² at 3.16–3.34 Å", "structure": {"cell_A": [[6.699, 0.0, 0.0], [0.0, 11.616, 0.0], [0.0, 0.0, 64.0]], "symbols": "Ca Ca As Ca N N Ca As Ca Ca Ca Ca As Ca N N Ca As Ca Ca Ca Ca As Ca N N Ca As Ca Ca Ca Ca As Ca N N Ca As Ca Ca Ca Ca As Ca N N Ca As Ca Ca Ca Ca As Ca N N Ca As Ca Ca Ca Ca As Ca N N Ca As Ca Ca Ca Ca As Ca N N Ca As Ca Ca Ca Ca As Ca N N Ca As Ca Ca Se Al Se Mg Se Al Se Se Al Se Mg Se Al Se Se Al Se Mg Se Al Se Se Al Se Mg Se Al Se Se Al Se Mg Se Al Se Se Al Se Mg Se Al Se Se Al Se Mg Se Al Se Se Al Se Mg Se Al Se Se Al Se Mg Se Al Se Se Al Se Mg Se Al Se Se Al Se Mg Se Al Se Se Al Se Mg Se Al Se", "substrate_atoms": 90, "positions_from_the_learned_potential_A": [[6.29, 2.01, 7.31], [1.98, 11.05, 7.48], [3.22, 2.03, 7.35], [2.18, 4.77, 7.27], [0.11, 0.19, 8.49], [3.35, 5.87, 8.63], [5.16, 6.95, 9.24], [3.2, 9.72, 9.93], [4.7, 0.66, 9.68], [3.8, 3.95, 9.82], [0.17, 9.96, 10.01], [1.47, 1.48, 9.94], [0.13, 4.13, 9.76], [1.93, 6.86, 10.06], [3.4, 2.0, 11.22], [6.63, 7.85, 11.05], [4.77, 8.71, 12.26], [0.01, 0.04, 12.53], [5.23, 2.65, 12.5], [6.44, 5.83, 12.37], [3.11, 0.06, 12.54], [1.87, 3.23, 12.58], [3.34, 5.93, 12.58], [1.48, 8.76, 12.78], [0.0, 3.94, 13.88], [3.35, 9.75, 13.88], [5.22, 10.73, 14.99], [3.36, 1.95, 15.18], [4.82, 4.65, 15.18], [3.58, 7.79, 15.22], [0.23, 2.01, 15.27], [1.48, 5.15, 15.31], [0.01, 7.85, 15.32], [1.87, 10.68, 15.51], [3.35, 5.86, 16.62], [0.0, 0.06, 16.62], [4.82, 1.04, 17.72], [6.69, 3.87, 17.91], [5.22, 6.57, 17.92], [6.47, 9.71, 17.96], [3.12, 3.94, 18.01], [1.87, 7.08, 18.05], [3.34, 9.78, 18.05], [1.48, 1.0, 18.24], [0.0, 7.79, 19.35], [3.35, 1.98, 19.35], [5.22, 2.97, 20.46], [3.36, 5.8, 20.65], [4.82, 8.5, 20.65], [3.58, 0.03, 20.69], [0.23, 5.87, 20.74], [1.48, 9.01, 20.78], [0.01, 0.09, 20.79], [1.87, 2.92, 20.98], [3.35, 9.72, 22.09], [0.0, 3.91, 22.09], [4.82, 4.9, 23.19], [6.69, 7.73, 23.38], [5.22, 10.43, 23.39], [6.47, 1.95, 23.43], [3.12, 7.79, 23.48], [1.87, 10.93, 23.52], [3.34, 2.02, 23.52], [1.48, 4.85, 23.71], [0.0, 0.03, 24.82], [3.35, 5.84, 24.82], [5.22, 6.82, 25.93], [3.39, 9.62, 25.98], [4.73, 0.68, 26.07], [3.59, 3.9, 26.16], [0.27, 9.74, 26.33], [1.39, 1.33, 26.24], [6.68, 3.97, 26.14], [1.92, 6.85, 26.47], [3.28, 1.95, 27.42], [0.06, 7.73, 27.67], [4.73, 8.72, 28.63], [6.56, 11.45, 28.84], [5.2, 2.47, 28.75], [6.49, 5.61, 28.71], [2.89, 11.61, 28.84], [1.98, 3.32, 29.0], [3.5, 5.85, 28.76], [1.46, 8.64, 29.53], [6.58, 3.74, 30.18], [3.3, 9.71, 30.04], [4.35, 10.79, 31.52], [3.42, 1.91, 31.16], [4.74, 4.48, 31.29], [0.43, 1.89, 31.36], [1.32, 1.86, 56.73], [0.21, 11.53, 55.67], [0.21, 11.54, 53.39], [1.33, 1.86, 51.95], [5.8, 1.87, 50.51], [2.45, 11.54, 48.23], [1.33, 1.87, 47.17], [5.79, 1.87, 43.82], [1.33, 1.87, 42.76], [1.33, 1.86, 40.47], [2.45, 11.54, 39.04], [0.22, 11.53, 37.6], [0.25, 11.49, 35.34], [2.46, 11.47, 34.23], [1.32, 5.73, 56.73], [0.21, 3.79, 55.67], [0.21, 3.8, 53.39], [1.33, 5.74, 51.95], [5.8, 5.74, 50.51], [2.45, 3.8, 48.23], [1.33, 5.74, 47.17], [5.79, 5.74, 43.82], [1.33, 5.74, 42.76], [1.33, 5.74, 40.47], [2.45, 3.8, 39.04], [0.21, 3.8, 37.6], [0.26, 3.79, 35.34], [2.44, 3.82, 34.2], [4.67, 3.79, 56.73], [3.56, 1.85, 55.67], [3.56, 1.86, 53.39], [4.68, 3.8, 51.95], [2.45, 3.8, 50.51], [5.8, 1.86, 48.23], [4.68, 3.8, 47.17], [2.44, 3.8, 43.82], [4.68, 3.8, 42.76], [4.68, 3.8, 40.47], [5.8, 1.86, 39.04], [3.56, 1.86, 37.53], [3.54, 1.85, 35.25], [5.86, 1.83, 34.27], [1.32, 9.6, 56.73], [0.21, 7.66, 55.67], [0.21, 7.67, 53.39], [1.33, 9.61, 51.95], [5.8, 9.61, 50.51], [2.45, 7.67, 48.23], [1.33, 9.61, 47.17], [5.79, 9.61, 43.82], [1.33, 9.61, 42.76], [1.33, 9.61, 40.47], [2.45, 7.67, 39.04], [0.21, 7.67, 37.53], [0.24, 7.63, 35.26], [2.45, 7.64, 34.17], [4.67, 7.66, 56.73], [3.56, 5.73, 55.67], [3.56, 5.73, 53.39], [4.68, 7.67, 51.95], [2.45, 7.67, 50.51], [5.8, 5.74, 48.23], [4.68, 7.67, 47.17], [2.44, 7.67, 43.82], [4.68, 7.67, 42.76], [4.68, 7.67, 40.47], [5.8, 5.74, 39.04], [3.56, 5.74, 37.6], [3.53, 5.73, 35.33], [5.77, 5.68, 34.21], [4.67, 11.54, 56.73], [3.56, 9.6, 55.67], [3.56, 9.61, 53.39], [4.68, 11.54, 51.95], [2.45, 11.54, 50.51], [5.8, 9.61, 48.23], [4.68, 11.55, 47.17], [2.44, 11.55, 43.82], [4.68, 11.55, 42.76], [4.68, 11.54, 40.47], [5.8, 9.61, 39.04], [3.56, 9.6, 37.6], [3.53, 9.54, 35.33], [5.79, 9.58, 34.21]], "relaxed_positions_A": [[6.29, 2.01, 7.31], [1.98, 11.05, 7.48], [3.22, 2.03, 7.35], [2.18, 4.77, 7.27], [0.11, 0.19, 8.49], [3.35, 5.87, 8.63], [5.16, 6.95, 9.24], [3.2, 9.72, 9.93], [4.7, 0.66, 9.68], [3.8, 3.95, 9.82], [0.17, 9.96, 10.01], [1.47, 1.48, 9.94], [0.13, 4.13, 9.76], [1.93, 6.86, 10.06], [3.4, 2.0, 11.22], [6.63, 7.85, 11.05], [4.77, 8.71, 12.26], [0.01, 0.04, 12.53], [5.23, 2.65, 12.5], [6.44, 5.83, 12.37], [3.11, 0.06, 12.54], [1.87, 3.23, 12.58], [3.34, 5.93, 12.58], [1.48, 8.76, 12.78], [0.0, 3.94, 13.88], [3.35, 9.75, 13.88], [5.22, 10.73, 14.99], [3.36, 1.95, 15.18], [4.82, 4.65, 15.18], [3.58, 7.79, 15.22], [0.23, 2.01, 15.27], [1.48, 5.15, 15.31], [0.01, 7.85, 15.32], [1.87, 10.68, 15.51], [3.35, 5.86, 16.62], [0.0, 0.06, 16.62], [4.82, 1.04, 17.72], [6.69, 3.87, 17.91], [5.22, 6.57, 17.92], [6.47, 9.71, 17.96], [3.12, 3.94, 18.01], [1.87, 7.08, 18.05], [3.34, 9.78, 18.05], [1.48, 1.0, 18.24], [0.0, 7.79, 19.35], [3.35, 1.98, 19.35], [5.22, 2.97, 20.46], [3.36, 5.8, 20.65], [4.82, 8.5, 20.65], [3.58, 0.03, 20.69], [0.23, 5.87, 20.74], [1.48, 9.01, 20.78], [0.01, 0.09, 20.79], [1.87, 2.92, 20.98], [3.35, 9.72, 22.09], [0.0, 3.91, 22.09], [4.82, 4.9, 23.19], [6.69, 7.73, 23.38], [5.22, 10.43, 23.39], [6.47, 1.95, 23.43], [3.12, 7.79, 23.48], [1.87, 10.93, 23.52], [3.34, 2.02, 23.52], [1.48, 4.85, 23.71], [0.0, 0.03, 24.82], [3.35, 5.84, 24.82], [5.22, 6.82, 25.93], [3.39, 9.62, 26.02], [4.73, 0.68, 26.07], [3.58, 3.89, 26.15], [0.27, 9.75, 26.32], [1.4, 1.33, 26.24], [6.68, 3.95, 26.18], [1.93, 6.86, 26.45], [3.28, 1.95, 27.49], [0.07, 7.74, 27.68], [4.76, 8.73, 28.62], [6.56, 11.46, 28.92], [5.2, 2.5, 28.75], [6.51, 5.62, 28.69], [2.9, 11.62, 28.88], [1.99, 3.31, 29.04], [3.5, 5.85, 28.79], [1.52, 8.61, 29.49], [6.57, 3.76, 30.21], [3.35, 9.71, 30.07], [4.49, 10.78, 31.47], [3.46, 1.91, 31.29], [4.73, 4.53, 31.27], [0.37, 1.88, 31.33], [1.31, 1.83, 56.68], [0.2, 11.51, 55.62], [0.2, 11.52, 53.34], [1.32, 1.84, 51.9], [5.79, 1.84, 50.47], [2.44, 11.52, 48.18], [1.32, 1.84, 47.13], [5.78, 1.84, 43.77], [1.32, 1.84, 42.71], [1.32, 1.84, 40.43], [2.44, 11.52, 38.99], [0.2, 11.51, 37.59], [0.26, 11.49, 35.32], [2.43, 11.45, 34.17], [1.31, 5.7, 56.68], [0.2, 3.76, 55.62], [0.2, 3.77, 53.34], [1.32, 5.71, 51.9], [5.79, 5.71, 50.47], [2.44, 3.77, 48.18], [1.32, 5.71, 47.13], [5.78, 5.71, 43.77], [1.32, 5.71, 42.71], [1.32, 5.71, 40.43], [2.44, 3.77, 38.99], [0.2, 3.78, 37.59], [0.27, 3.8, 35.31], [2.42, 3.84, 34.16], [4.66, 3.76, 56.68], [3.55, 1.83, 55.62], [3.55, 1.84, 53.34], [4.67, 3.77, 51.9], [2.44, 3.77, 50.47], [5.79, 1.84, 48.18], [4.67, 3.77, 47.13], [2.43, 3.78, 43.77], [4.67, 3.77, 42.71], [4.67, 3.77, 40.43], [5.79, 1.84, 38.99], [3.55, 1.84, 37.44], [3.54, 1.85, 35.11], [5.89, 1.83, 34.26], [1.31, 9.57, 56.68], [0.2, 7.64, 55.62], [0.2, 7.64, 53.34], [1.32, 9.58, 51.9], [5.79, 9.58, 50.47], [2.44, 7.65, 48.18], [1.32, 9.58, 47.13], [5.78, 9.58, 43.77], [1.32, 9.58, 42.71], [1.32, 9.58, 40.43], [2.44, 7.65, 38.99], [0.2, 7.65, 37.52], [0.21, 7.63, 35.24], [2.43, 7.64, 34.18], [4.66, 7.64, 56.68], [3.55, 5.7, 55.62], [3.55, 5.71, 53.34], [4.67, 7.65, 51.9], [2.44, 7.65, 50.47], [5.79, 5.71, 48.18], [4.67, 7.65, 47.13], [2.43, 7.65, 43.77], [4.67, 7.65, 42.71], [4.67, 7.64, 40.43], [5.79, 5.71, 38.99], [3.56, 5.72, 37.58], [3.49, 5.72, 35.3], [5.74, 5.69, 34.23], [4.66, 11.51, 56.68], [3.55, 9.57, 55.62], [3.55, 9.58, 53.34], [4.67, 11.52, 51.9], [2.44, 11.52, 50.47], [5.79, 9.58, 48.18], [4.67, 11.52, 47.13], [2.43, 11.52, 43.77], [4.67, 11.52, 42.71], [4.67, 11.52, 40.43], [5.79, 9.58, 38.99], [3.56, 9.57, 37.58], [3.5, 9.56, 35.3], [5.76, 9.59, 34.24]], "largest_force_eV_per_A": 0.031}, "notes_on_the_results": {"warnings": ["Ca₃AsN's bare levels, and so the dipole, are those of its partly filled plane, and may be far from a real surface's. So may the line-up, where the crystals hardly bond.", "In r²SCAN's narrower gaps the two crystals' bands overlap, so charge that passes between them may make the offsets too small."]}, "run_times": ["structure search with the learned potential PET-MAD and D3 (174 atoms): 366 s on 16 vCPUs (AMD EPYC).", "r²SCAN+rVV10 potentials and edges of a bulk crystal in our DFT code, 2 runs (7 to 20 atoms): 7 to 10 s each on 16 vCPUs (AMD EPYC).", "HSE06 band edges of a bulk crystal in our DFT code (20 atoms): 8 s on 60 vCPUs (AMD EPYC).", "HSE06 band edges of a bulk crystal in our DFT code (7 atoms): 10 s on 16 vCPUs (AMD EPYC).", "r²SCAN+rVV10 relaxation of a slab in our DFT code, 5 runs (84 to 174 atoms): 188 to 1,917 s each on 16 vCPUs (AMD EPYC, Intel Xeon).", "r²SCAN+rVV10 single point of a slab in our DFT code, 5 runs (84 to 174 atoms): 75 to 1,452 s each on 16 vCPUs (AMD EPYC, Intel Xeon)."]}